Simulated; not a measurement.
{"series": "Thermal ALD on tetragonal MoSi₂(110) with Si2Cl6 and then H2", "what_changes": "the metal's precursor", "about": "These values are gathered from the members' own records, and the series may have further members that aren't given here. A pair of members is compared in the methods that have both. The methods disagree on it if two put it in opposite orders, each by more than any stated margin, and it's otherwise too close to tell if one is within that margin. Signs are counted likewise. A percentage is null where the mean size is within the margin. Agreement between methods doesn't show that they're right.", "quantities": [{"quantity": "the lowest temperature at which the film grows, limited or not, in K", "methods_and_checks": ["Our own mean-field simulations of thermal ALD on one face of the film, every 25 °C from 50 to 650 °C, with rate constants from plane-wave DFT: rev-vdW-DF2's structures and vibrations, and each functional's single points. Doses are 10 Pa of the precursor for 2 s and 100 Pa of each co-reactant for 10 s. optB88-vdW is close kin to rev-vdW-DF2, and RPBE has no dispersion, which can give a molecule a false barrier to landing. The model has only the film's own surface and buries free carbon only where a quantity says so, so it can miss the decomposition that ends a real window. It assumes that by-products never return, so that an uphill cycle can run, that a dose of Si or B limits itself, and that just one layer of a compound film can react in a cycle, and mixes freely. It also assumes that H and a co-reactant's own species don't crowd the precursor's, though in DFT's layers they do. Many windows rest on that, so a note gives rev-vdW-DF2's value with shared crowding where it differs. Each cycle has its own list of steps, whose choice can change a carbon-bearing precursor's growth hundreds of times, and decide whether there is any. A full layer can jam, since a step's products need their whole size in it, which can give a false lack of growth. Growth counts as the film's where it's near its composition, the precursor doesn't go on depositing with its residues, and no one foreign solid stays favoured, with over one atom a nm² of its foreign elements on the face, through all the doses (in unlimited growth, the precursor's) of the last cycle, or of most of the last ones where they swing. One usually is after some dose, so a real film may be impure. Growth doesn't count as self-limited where a longer dose of the precursor, or of a co-reactant with Al or Zn, was found to raise the deposit steeply, to several layers. All four functionals put every checked deposition from a halide, a carbonyl or RuO4 too far uphill, by about half of its enthalpy's mean size, so a lack of growth, or etching, may be false even where they agree. This model missed our pass mark against published processes (70% of each outcome right, and temperatures within 50 K, better than guessing their median and 75% in order). So did an earlier version, whose cases guided its changes. It ran at its own doses, on flat faces, and is fitted to no case, but wasn't built blind to any. Growth counted, self-limited or not, at any temperature that the paper tried, unless one foreign solid stayed favoured. The figures are rev-vdW-DF2's. Its new cases are too few for a pass. Of 6 processes that grew the metal, it grew it in 3, but all of those are just old cases with one more dose. In 6 that grew an oxide or a nitride, it grew no metal, but nothing else either. For 7 precursors, its temperatures of decomposition were a mean 219 K from the published ones (42% of the absolute temperature; +162 K with its sign), or 120 K (23%; +40 K) if their carbon can become graphite, against 85 K for guessing their median. Many of the published ones are only upper bounds, and one is disputed. On the old cases, which are no test of the changes, it grew the metal in 19 of the 24 that did (RPBE in 4, and rev-vdW-DF2 in 2 if every adsorbate crowds every other), and wrongly in 3 of the 11 that didn't. It was off by 78 K (16%; +58 K) in 18 lowest reported temperatures of growth, against 47 K for guessing, and by 267 K (50%; +255 K) in 8 of decomposition, or 126 K (24%; +37 K) with graphite, against 86 K. Temperatures outside 50 to 650 °C count as those ends, and without graphite 9 of the 15 precursors didn't decompose below 650 °C. Most of the processes that grew the metal burn the ligands of Ru, Rh or Ir, and none confirms the model's growth from a chloride, or of a silicide or an aluminide. The model also missed our pass mark on published processes for Co, Cu, Ni, Pt, W and four nitrides, with no silicide or aluminide among them. They were listed beforehand, but the model was then changed after runs on closely related cycles, and a few weren't calculated. In rev-vdW-DF2 it grew the metal in 13 of 15 that did (7 if every adsorbate crowds every other, and 4 in RPBE), though two of those were only a Cu precursor's own decomposition. The count stayed at 13 until more of nitrogen's steps were added, which made it 14, but that came after these results had been seen, so the gain is no test. It grew the metal in just 2 of 12 more that had been set aside as poorer tests. It grew a conducting nitride in 2 of 10 that did, and only from 450 °C. Of 28 that gave an oxide, another nitride or nothing, it wrongly grew the conductor in 11 (4 with that crowding), and nothing in 14. With O₂ or O₃ as the only co-reactant, all 12 processes of Co, Cu, Ni and W really gave oxides, but it gave the metal in 7. It was off by a mean 122 K (23% of the absolute temperature; +89 K with its sign) in 11 lowest reported temperatures of growth, most of all on the nitrides, against 79 K for guessing their median. In 11 temperatures of decomposition, many only bounds and none on Cu or Ni, it was off by 264 K (51%; +264 K), or 135 K (26%; +84 K) with graphite, against 66 K. Those figures count as 650 °C the 2 that didn't grow below that, and the 7 that didn't decompose (1 with graphite)."], "members": [{"member": "Mo((CH3)3CN)2(N(CH3)2)2", "note": "None up to 923 K in rev-vdW-DF2, r²SCAN+rVV10, optB88-vdW and RPBE. With shared crowding, 723 K. The cycles already deposit from 648 K in rev-vdW-DF2 (solid Si3N4), 898 K in r²SCAN+rVV10 (solid Si3N4) and 673 K in optB88-vdW (solid Si3N4), and only the favouring of that solid keeps this from counting. How much of it would form wasn't calculated. Any metal from the precursor by itself grows at this compound face's rates, though it would soon cover the face, so such growth may be false. The precursor's carbon has no sink in the model's main runs, so any that stays shuts the face, and limits the growth by assumption. A lack of deposition by the precursor alone, or a window's upper end, is therefore no sign that it's stable. In the other limit, if its carbon can also become graphite with no barrier, which may be too easy, the precursor alone first goes on depositing at 400 °C in rev-vdW-DF2. Only bare C atoms and chains become graphite, so any other fragments can jam the face, and delay that by over 100 K. Up to 400 °C the film is etched as MoCl4 in only some functionals (400 °C in RPBE), so that may be their error. Near or below the simulated amounts of N*, DFT's layers rebuild the face or react, so their saturation is unsure, and a real face may go on reacting."}, {"member": "Mo(C6H6)2", "note": "None up to 923 K in optB88-vdW and RPBE. With shared crowding, 473 K. The cycles already deposit from 523 K in optB88-vdW (solid SiC), and only the favouring of that solid keeps this from counting. How much of it would form wasn't calculated. The model keeps such atoms on top, for another dose to remove, so a real film may be less pure, or that solid. The precursor's carbon has no sink in the model's main runs, so any that stays shuts the face, and limits the growth by assumption. A lack of deposition by the precursor alone, or a window's upper end, is therefore no sign that it's stable. In the other limit, if its carbon can also become graphite with no barrier, which may be too easy, the precursor alone first goes on depositing at 475 °C in rev-vdW-DF2. Only bare C atoms and chains become graphite, so any other fragments can jam the face, and delay that by over 100 K. Up to 400 °C the film is etched as MoCl4 in only some functionals (400 °C in RPBE), so that may be their error.", "rev-vdW-DF2": 448.0, "r²SCAN+rVV10": 498.0}, {"member": "Mo(CO)6", "note": "None up to 923 K in rev-vdW-DF2, r²SCAN+rVV10, optB88-vdW and RPBE. With shared crowding, 523 K. The cycles already deposit from 498 K in rev-vdW-DF2 (solid C), 498 K in r²SCAN+rVV10 (solid SiO2) and 498 K in optB88-vdW (solid C), and only the favouring of that solid keeps this from counting. How much of it would form wasn't calculated. Any metal from the precursor by itself grows at this compound face's rates, though it would soon cover the face, so such growth may be false. The precursor's carbon has no sink in the model's main runs, so any that stays shuts the face, and limits the growth by assumption. A lack of deposition by the precursor alone, or a window's upper end, is therefore no sign that it's stable. In the other limit, if its carbon can also become graphite with no barrier, which may be too easy, the precursor alone first goes on depositing at 225 °C in rev-vdW-DF2. Only bare C atoms and chains become graphite, so any other fragments can jam the face, and delay that by over 100 K. Up to 400 °C the film is etched as MoCl4 in only some functionals (400 °C in RPBE), so that may be their error."}, {"member": "Mo(N(CH3)2)4", "note": "None up to 923 K in rev-vdW-DF2, r²SCAN+rVV10, optB88-vdW and RPBE. The cycles already deposit from 498 K in rev-vdW-DF2 (solid Si3N4), 523 K in r²SCAN+rVV10 (solid Si3N4) and 473 K in optB88-vdW (solid C), and only the favouring of that solid keeps this from counting. How much of it would form wasn't calculated. Any metal from the precursor by itself grows at this compound face's rates, though it would soon cover the face, so such growth may be false. The precursor's carbon has no sink in the model's main runs, so any that stays shuts the face, and limits the growth by assumption. A lack of deposition by the precursor alone, or a window's upper end, is therefore no sign that it's stable. In the other limit, if its carbon can also become graphite with no barrier, which may be too easy, the precursor alone first goes on depositing at 225 °C in rev-vdW-DF2. Only bare C atoms and chains become graphite, so any other fragments can jam the face, and delay that by over 100 K. Growth counts as self-limited at 525 to 650 °C in rev-vdW-DF2; 525 to 650 °C in r²SCAN+rVV10; 475 to 650 °C in optB88-vdW, though it's unlimited at a lower temperature. Only thresholds tell the two apart, so it may still rise in step with the dose. Up to 400 °C the film is etched as MoCl4 in only some functionals (400 °C in RPBE), so that may be their error."}, {"member": "Mo(PF3)6", "note": "None up to 923 K in rev-vdW-DF2, r²SCAN+rVV10, optB88-vdW and RPBE. Up to 400 °C the film is etched as MoCl4 in only some functionals (400 °C in RPBE), so that may be their error."}, {"member": "MoBr4", "note": "With shared crowding, 648 K. Any metal from the precursor by itself grows at this compound face's rates, though it would soon cover the face, so such growth may be false. That rate is an upper bound, and the pressure can be several powers of ten off, so any etching, onset or end of growth there is unsure.", "rev-vdW-DF2": 423.0, "r²SCAN+rVV10": 498.0, "optB88-vdW": 398.0, "RPBE": 448.0}, {"member": "MoCl4", "note": "With shared crowding, 648 K. That rate is an upper bound, and the pressure can be several powers of ten off, so any etching, onset or end of growth there is unsure.", "rev-vdW-DF2": 398.0, "r²SCAN+rVV10": 498.0, "optB88-vdW": 398.0, "RPBE": 423.0}, {"member": "MoCl5", "note": "None up to 923 K in RPBE. With shared crowding, 548 K. The model keeps such atoms on top, for another dose to remove, so a real film may be less pure, or that solid. MoCl4 leaves as fast as its vapour pressure in the model allows at 50 to 75 °C in optB88-vdW. That rate is an upper bound, and the pressure can be several powers of ten off, so any etching, onset or end of growth there is unsure. In rev-vdW-DF2 at 100 to 400 °C a dose converts or removes nearly all of the main solid in the one layer within reach, so with a deeper reach it might go on.", "rev-vdW-DF2": 573.0, "r²SCAN+rVV10": 748.0, "optB88-vdW": 573.0}, {"member": "MoF5", "note": "None up to 923 K in RPBE. Perhaps lower in rev-vdW-DF2 and optB88-vdW. With shared crowding, 498 K. Any metal from the precursor by itself grows at this compound face's rates, though it would soon cover the face, so such growth may be false. That rate is an upper bound, and the pressure can be several powers of ten off, so any etching, onset or end of growth there is unsure. In rev-vdW-DF2 at 175 to 400 °C a dose converts or removes nearly all of the main solid in the one layer within reach, so with a deeper reach it might go on.", "rev-vdW-DF2": 323.0, "r²SCAN+rVV10": 373.0, "optB88-vdW": 323.0}, {"member": "MoF6", "note": "Perhaps lower in optB88-vdW. With shared crowding, 373 K. The model keeps such atoms on top, for another dose to remove, so a real film may be less pure, or that solid. That rate is an upper bound, and the pressure can be several powers of ten off, so any etching, onset or end of growth there is unsure. In rev-vdW-DF2 at 50 to 400 °C a dose converts or removes nearly all of the main solid in the one layer within reach, so with a deeper reach it might go on. Near or below the simulated amounts of F*, DFT's layers rebuild the face or react, so their saturation is unsure, and a real face may go on reacting.", "rev-vdW-DF2": 348.0, "r²SCAN+rVV10": 523.0, "optB88-vdW": 323.0, "RPBE": 373.0}, {"member": "MoH2Cp2", "note": "None up to 923 K in rev-vdW-DF2, r²SCAN+rVV10, optB88-vdW and RPBE. The cycles already deposit from 798 K in rev-vdW-DF2 (solid C), 873 K in r²SCAN+rVV10 (solid SiC) and 798 K in optB88-vdW (solid C), and only the favouring of that solid keeps this from counting. How much of it would form wasn't calculated. As the precursor lands, a ligand already lets go of much of its hold on the metal, so its binding includes that, and its first barriers aren't those of the whole molecule. Whether a search finds such a form is partly chance, and can make similar precursors' binding differ by over 2 eV. The precursor's carbon has no sink in the model's main runs, so any that stays shuts the face, and limits the growth by assumption. A lack of deposition by the precursor alone, or a window's upper end, is therefore no sign that it's stable. In the other limit, if its carbon can also become graphite with no barrier, which may be too easy, the precursor alone first goes on depositing at 575 °C in rev-vdW-DF2. Only bare C atoms and chains become graphite, so any other fragments can jam the face, and delay that by over 100 K. Up to 400 °C the film is etched as MoCl4 in only some functionals (400 °C in RPBE), so that may be their error."}, {"member": "MoI4", "note": "With shared crowding, 673 K. Any metal from the precursor by itself grows at this compound face's rates, though it would soon cover the face, so such growth may be false. MoI3 leaves as fast as its vapour pressure in the model allows at 400 to 475 °C in rev-vdW-DF2; 425 to 575 °C in r²SCAN+rVV10; 425 to 500 °C in optB88-vdW. That rate is an upper bound, and the pressure can be several powers of ten off, so any etching, onset or end of growth there is unsure. In rev-vdW-DF2 MoI4's dose is over 10,000 times its vapour pressure at 50 to 75 °C, so it would probably just condense there. The model doesn't let it, so any growth there may be false. Such swings need the model's uniform layer, and may not be real.", "rev-vdW-DF2": 498.0, "r²SCAN+rVV10": 548.0, "optB88-vdW": 448.0, "RPBE": 473.0}, {"member": "MoO2Br2", "note": "None up to 923 K in r²SCAN+rVV10 and RPBE. The cycles already deposit from 523 K in rev-vdW-DF2 (solid SiO2), 648 K in r²SCAN+rVV10 (solid SiO2), 548 K in optB88-vdW (solid SiO2) and 523 K in RPBE (solid SiO2), and only the favouring of that solid keeps this from counting. How much of it would form wasn't calculated. That rate is an upper bound, and the pressure can be several powers of ten off, so any etching, onset or end of growth there is unsure.", "rev-vdW-DF2": 898.0, "optB88-vdW": 923.0}, {"member": "MoO2Cl2", "note": "None up to 923 K in r²SCAN+rVV10 and RPBE. The cycles already deposit from 498 K in rev-vdW-DF2 (solid SiO2), 548 K in r²SCAN+rVV10 (solid SiO2), 573 K in optB88-vdW (solid SiO2) and 548 K in RPBE (solid SiO2), and only the favouring of that solid keeps this from counting. How much of it would form wasn't calculated. MoO2Cl or SiO leaves as fast as its vapour pressure in the model allows at 450 and 550 to 650 °C in rev-vdW-DF2; 500 to 525 °C in r²SCAN+rVV10; 475 to 500 and 550 to 650 °C in optB88-vdW; 425 to 525 °C in RPBE. That rate is an upper bound, and the pressure can be several powers of ten off, so any etching, onset or end of growth there is unsure. Such swings need the model's uniform layer, and may not be real.", "rev-vdW-DF2": 898.0, "optB88-vdW": 923.0}, {"member": "MoOCl4", "note": "None up to 923 K in RPBE. With shared crowding, none. The cycles already deposit from 623 K in rev-vdW-DF2 (solid SiO2), and only the favouring of that solid keeps this from counting. How much of it would form wasn't calculated. At 400 °C rev-vdW-DF2 favours solid MoO2 after MoOCl4, by 0.55 eV an atom; and SiO2 after Si2Cl6, by 0.96 eV an atom; and SiO2 after H2, by 0.55 eV an atom. The model keeps such atoms on top, for another dose to remove, so a real film may be less pure, or that solid. SiO leaves as fast as its vapour pressure in the model allows at 550 to 650 °C in rev-vdW-DF2; 550 to 650 °C in optB88-vdW; 425 to 525 °C in RPBE. That rate is an upper bound, and the pressure can be several powers of ten off, so any etching, onset or end of growth there is unsure.", "rev-vdW-DF2": 648.0, "r²SCAN+rVV10": 748.0, "optB88-vdW": 648.0}], "agreement": {"margin": 25.0, "all methods but RPBE": {"on_each_member's_sign": {"agree": 10, "disagree": 0}, "on_each_pair's_order": {"agree": 33, "disagree": 0, "too_close_to_tell": 10}}, "all methods": {"on_each_member's_sign": {"agree": 10, "disagree": 0}, "on_each_pair's_order": {"agree": 32, "disagree": 0, "too_close_to_tell": 11}}, "optB88-vdW against rev-vdW-DF2": {"on_each_member's_sign": {"agree": 9, "disagree": 0}, "on_each_pair's_order": {"agree": 33, "disagree": 0, "too_close_to_tell": 3}, "mean_difference": -5.56, "mean_absolute_difference_as_percent_of_the_mean_size": 3.0, "mean_absolute_difference_in_changes_between_members_as_percent_of_their_mean_size": 10.9}, "r²SCAN+rVV10 against rev-vdW-DF2": {"on_each_member's_sign": {"agree": 8, "disagree": 0}, "on_each_pair's_order": {"agree": 19, "disagree": 0, "too_close_to_tell": 9}, "mean_difference": 96.9, "mean_absolute_difference_as_percent_of_the_mean_size": 21.2, "mean_absolute_difference_in_changes_between_members_as_percent_of_their_mean_size": 45.0}, "RPBE against rev-vdW-DF2": {"on_each_member's_sign": {"agree": 4, "disagree": 0}, "on_each_pair's_order": {"agree": 4, "disagree": 0, "too_close_to_tell": 2}, "mean_difference": 12.5, "mean_absolute_difference_as_percent_of_the_mean_size": 6.0, "mean_absolute_difference_in_changes_between_members_as_percent_of_their_mean_size": 31.6}}}, {"quantity": "the lowest temperature at which the precursor by itself goes on depositing its metal, or a carbide, nitride, oxide or phosphide of it, in K", "methods_and_checks": ["Our own mean-field simulations of thermal ALD on one face of the film, every 25 °C from 50 to 650 °C, with rate constants from plane-wave DFT: rev-vdW-DF2's structures and vibrations, and each functional's single points. Doses are 10 Pa of the precursor for 2 s and 100 Pa of each co-reactant for 10 s. optB88-vdW is close kin to rev-vdW-DF2, and RPBE has no dispersion, which can give a molecule a false barrier to landing. The model has only the film's own surface and buries free carbon only where a quantity says so, so it can miss the decomposition that ends a real window. It assumes that by-products never return, so that an uphill cycle can run, that a dose of Si or B limits itself, and that just one layer of a compound film can react in a cycle, and mixes freely. It also assumes that H and a co-reactant's own species don't crowd the precursor's, though in DFT's layers they do. Many windows rest on that, so a note gives rev-vdW-DF2's value with shared crowding where it differs. Each cycle has its own list of steps, whose choice can change a carbon-bearing precursor's growth hundreds of times, and decide whether there is any. A full layer can jam, since a step's products need their whole size in it, which can give a false lack of growth. Growth counts as the film's where it's near its composition, the precursor doesn't go on depositing with its residues, and no one foreign solid stays favoured, with over one atom a nm² of its foreign elements on the face, through all the doses (in unlimited growth, the precursor's) of the last cycle, or of most of the last ones where they swing. One usually is after some dose, so a real film may be impure. Growth doesn't count as self-limited where a longer dose of the precursor, or of a co-reactant with Al or Zn, was found to raise the deposit steeply, to several layers. All four functionals put every checked deposition from a halide, a carbonyl or RuO4 too far uphill, by about half of its enthalpy's mean size, so a lack of growth, or etching, may be false even where they agree. This model missed our pass mark against published processes (70% of each outcome right, and temperatures within 50 K, better than guessing their median and 75% in order). So did an earlier version, whose cases guided its changes. It ran at its own doses, on flat faces, and is fitted to no case, but wasn't built blind to any. Growth counted, self-limited or not, at any temperature that the paper tried, unless one foreign solid stayed favoured. The figures are rev-vdW-DF2's. Its new cases are too few for a pass. Of 6 processes that grew the metal, it grew it in 3, but all of those are just old cases with one more dose. In 6 that grew an oxide or a nitride, it grew no metal, but nothing else either. For 7 precursors, its temperatures of decomposition were a mean 219 K from the published ones (42% of the absolute temperature; +162 K with its sign), or 120 K (23%; +40 K) if their carbon can become graphite, against 85 K for guessing their median. Many of the published ones are only upper bounds, and one is disputed. On the old cases, which are no test of the changes, it grew the metal in 19 of the 24 that did (RPBE in 4, and rev-vdW-DF2 in 2 if every adsorbate crowds every other), and wrongly in 3 of the 11 that didn't. It was off by 78 K (16%; +58 K) in 18 lowest reported temperatures of growth, against 47 K for guessing, and by 267 K (50%; +255 K) in 8 of decomposition, or 126 K (24%; +37 K) with graphite, against 86 K. Temperatures outside 50 to 650 °C count as those ends, and without graphite 9 of the 15 precursors didn't decompose below 650 °C. Most of the processes that grew the metal burn the ligands of Ru, Rh or Ir, and none confirms the model's growth from a chloride, or of a silicide or an aluminide. The model also missed our pass mark on published processes for Co, Cu, Ni, Pt, W and four nitrides, with no silicide or aluminide among them. They were listed beforehand, but the model was then changed after runs on closely related cycles, and a few weren't calculated. In rev-vdW-DF2 it grew the metal in 13 of 15 that did (7 if every adsorbate crowds every other, and 4 in RPBE), though two of those were only a Cu precursor's own decomposition. The count stayed at 13 until more of nitrogen's steps were added, which made it 14, but that came after these results had been seen, so the gain is no test. It grew the metal in just 2 of 12 more that had been set aside as poorer tests. It grew a conducting nitride in 2 of 10 that did, and only from 450 °C. Of 28 that gave an oxide, another nitride or nothing, it wrongly grew the conductor in 11 (4 with that crowding), and nothing in 14. With O₂ or O₃ as the only co-reactant, all 12 processes of Co, Cu, Ni and W really gave oxides, but it gave the metal in 7. It was off by a mean 122 K (23% of the absolute temperature; +89 K with its sign) in 11 lowest reported temperatures of growth, most of all on the nitrides, against 79 K for guessing their median. In 11 temperatures of decomposition, many only bounds and none on Cu or Ni, it was off by 264 K (51%; +264 K), or 135 K (26%; +84 K) with graphite, against 66 K. Those figures count as 650 °C the 2 that didn't grow below that, and the 7 that didn't decompose (1 with graphite)."], "members": [{"member": "Mo((CH3)3CN)2(N(CH3)2)2", "note": "No temperature can be given in rev-vdW-DF2, r²SCAN+rVV10 and RPBE. With shared crowding, 923 K. Any metal from the precursor by itself grows at this compound face's rates, though it would soon cover the face, so such growth may be false. The precursor's carbon has no sink in the model's main runs, so any that stays shuts the face, and limits the growth by assumption. A lack of deposition by the precursor alone, or a window's upper end, is therefore no sign that it's stable. In the other limit, if its carbon can also become graphite with no barrier, which may be too easy, the precursor alone first goes on depositing at 400 °C in rev-vdW-DF2. Only bare C atoms and chains become graphite, so any other fragments can jam the face, and delay that by over 100 K. Near or below the simulated amounts of N*, DFT's layers rebuild the face or react, so their saturation is unsure, and a real face may go on reacting.", "optB88-vdW": 898.0}, {"member": "Mo(C6H6)2", "note": "No temperature can be given in rev-vdW-DF2, r²SCAN+rVV10, optB88-vdW and RPBE. The precursor's carbon has no sink in the model's main runs, so any that stays shuts the face, and limits the growth by assumption. A lack of deposition by the precursor alone, or a window's upper end, is therefore no sign that it's stable. In the other limit, if its carbon can also become graphite with no barrier, which may be too easy, the precursor alone first goes on depositing at 475 °C in rev-vdW-DF2. Only bare C atoms and chains become graphite, so any other fragments can jam the face, and delay that by over 100 K."}, {"member": "Mo(CO)6", "note": "No temperature can be given in RPBE. Any metal from the precursor by itself grows at this compound face's rates, though it would soon cover the face, so such growth may be false. The precursor's carbon has no sink in the model's main runs, so any that stays shuts the face, and limits the growth by assumption. A lack of deposition by the precursor alone, or a window's upper end, is therefore no sign that it's stable. In the other limit, if its carbon can also become graphite with no barrier, which may be too easy, the precursor alone first goes on depositing at 225 °C in rev-vdW-DF2. Only bare C atoms and chains become graphite, so any other fragments can jam the face, and delay that by over 100 K.", "rev-vdW-DF2": 498.0, "r²SCAN+rVV10": 523.0, "optB88-vdW": 498.0}, {"member": "Mo(N(CH3)2)4", "note": "No temperature can be given in RPBE. Any metal from the precursor by itself grows at this compound face's rates, though it would soon cover the face, so such growth may be false. The precursor's carbon has no sink in the model's main runs, so any that stays shuts the face, and limits the growth by assumption. A lack of deposition by the precursor alone, or a window's upper end, is therefore no sign that it's stable. In the other limit, if its carbon can also become graphite with no barrier, which may be too easy, the precursor alone first goes on depositing at 225 °C in rev-vdW-DF2. Only bare C atoms and chains become graphite, so any other fragments can jam the face, and delay that by over 100 K.", "rev-vdW-DF2": 498.0, "r²SCAN+rVV10": 523.0, "optB88-vdW": 473.0}, {"member": "Mo(PF3)6", "note": "None up to 923 K in rev-vdW-DF2, r²SCAN+rVV10, optB88-vdW and RPBE."}, {"member": "MoBr4", "note": "None up to 923 K in r²SCAN+rVV10. Any metal from the precursor by itself grows at this compound face's rates, though it would soon cover the face, so such growth may be false. MoBr3 leaves as fast as its vapour pressure in the model allows at 400 °C in r²SCAN+rVV10. That rate is an upper bound, and the pressure can be several powers of ten off, so any etching, onset or end of growth there is unsure.", "rev-vdW-DF2": 798.0, "optB88-vdW": 798.0, "RPBE": 648.0}, {"member": "MoCl4", "note": "None up to 923 K in rev-vdW-DF2, r²SCAN+rVV10, optB88-vdW and RPBE."}, {"member": "MoCl5", "note": "None up to 923 K in rev-vdW-DF2, r²SCAN+rVV10, optB88-vdW and RPBE."}, {"member": "MoF5", "note": "None up to 923 K in r²SCAN+rVV10 and RPBE. Any metal from the precursor by itself grows at this compound face's rates, though it would soon cover the face, so such growth may be false. That rate is an upper bound, and the pressure can be several powers of ten off, so any etching, onset or end of growth there is unsure.", "rev-vdW-DF2": 698.0, "optB88-vdW": 698.0}, {"member": "MoF6", "note": "None up to 923 K in rev-vdW-DF2, r²SCAN+rVV10, optB88-vdW and RPBE. Near or below the simulated amounts of F*, DFT's layers rebuild the face or react, so their saturation is unsure, and a real face may go on reacting."}, {"member": "MoH2Cp2", "note": "No temperature can be given in rev-vdW-DF2, r²SCAN+rVV10, optB88-vdW and RPBE. As the precursor lands, a ligand already lets go of much of its hold on the metal, so its binding includes that, and its first barriers aren't those of the whole molecule. Whether a search finds such a form is partly chance, and can make similar precursors' binding differ by over 2 eV. The precursor's carbon has no sink in the model's main runs, so any that stays shuts the face, and limits the growth by assumption. A lack of deposition by the precursor alone, or a window's upper end, is therefore no sign that it's stable. In the other limit, if its carbon can also become graphite with no barrier, which may be too easy, the precursor alone first goes on depositing at 575 °C in rev-vdW-DF2. Only bare C atoms and chains become graphite, so any other fragments can jam the face, and delay that by over 100 K."}, {"member": "MoI4", "note": "Any metal from the precursor by itself grows at this compound face's rates, though it would soon cover the face, so such growth may be false. MoI3 leaves as fast as its vapour pressure in the model allows at 400 to 475 °C in rev-vdW-DF2; 425 to 575 °C in r²SCAN+rVV10; 425 to 500 °C in optB88-vdW. That rate is an upper bound, and the pressure can be several powers of ten off, so any etching, onset or end of growth there is unsure. In rev-vdW-DF2 MoI4's dose is over 10,000 times its vapour pressure at 50 to 75 °C, so it would probably just condense there. The model doesn't let it, so any growth there may be false.", "rev-vdW-DF2": 648.0, "r²SCAN+rVV10": 748.0, "optB88-vdW": 648.0, "RPBE": 573.0}, {"member": "MoO2Br2", "note": "None up to 923 K in rev-vdW-DF2, r²SCAN+rVV10, optB88-vdW and RPBE. MoO2Br or SiO leaves as fast as its vapour pressure in the model allows at 550 to 575 °C in rev-vdW-DF2; 500 and 575 °C in optB88-vdW; 425 °C in RPBE. That rate is an upper bound, and the pressure can be several powers of ten off, so any etching, onset or end of growth there is unsure."}, {"member": "MoO2Cl2", "note": "None up to 923 K in rev-vdW-DF2, r²SCAN+rVV10, optB88-vdW and RPBE. SiO leaves as fast as its vapour pressure in the model allows at 550 °C in rev-vdW-DF2; 425 °C in RPBE. That rate is an upper bound, and the pressure can be several powers of ten off, so any etching, onset or end of growth there is unsure."}, {"member": "MoOCl4", "note": "None up to 923 K in rev-vdW-DF2, r²SCAN+rVV10, optB88-vdW and RPBE."}], "agreement": {"margin": 25.0, "all methods but RPBE": {"on_each_member's_sign": {"agree": 5, "disagree": 0}, "on_each_pair's_order": {"agree": 9, "disagree": 0, "too_close_to_tell": 1}}, "all methods": {"on_each_member's_sign": {"agree": 5, "disagree": 0}, "on_each_pair's_order": {"agree": 9, "disagree": 0, "too_close_to_tell": 1}}, "rev-vdW-DF2 against optB88-vdW": {"on_each_member's_sign": {"agree": 5, "disagree": 0}, "on_each_pair's_order": {"agree": 9, "disagree": 0, "too_close_to_tell": 1}, "mean_difference": 5.0, "mean_absolute_difference_as_percent_of_the_mean_size": 0.8, "mean_absolute_difference_in_changes_between_members_as_percent_of_their_mean_size": 5.9}, "r²SCAN+rVV10 against optB88-vdW": {"on_each_member's_sign": {"agree": 3, "disagree": 0}, "on_each_pair's_order": {"agree": 2, "disagree": 0, "too_close_to_tell": 1}, "mean_difference": 58.3, "mean_absolute_difference_as_percent_of_the_mean_size": 10.8, "mean_absolute_difference_in_changes_between_members_as_percent_of_their_mean_size": 42.9}, "RPBE against optB88-vdW": {"on_each_member's_sign": {"agree": 2, "disagree": 0}, "on_each_pair's_order": {"agree": 1, "disagree": 0}, "mean_difference": -112.0, "mean_absolute_difference_as_percent_of_the_mean_size": 15.6}}}, {"quantity": "the lowest temperature at which one dose of the precursor by itself leaves a C atom a nm² in broken ligands, in K", "methods_and_checks": ["Our own mean-field simulations of thermal ALD on one face of the film, every 25 °C from 50 to 650 °C, with rate constants from plane-wave DFT: rev-vdW-DF2's structures and vibrations, and each functional's single points. Doses are 10 Pa of the precursor for 2 s and 100 Pa of each co-reactant for 10 s. optB88-vdW is close kin to rev-vdW-DF2, and RPBE has no dispersion, which can give a molecule a false barrier to landing. The model has only the film's own surface and buries free carbon only where a quantity says so, so it can miss the decomposition that ends a real window. It assumes that by-products never return, so that an uphill cycle can run, that a dose of Si or B limits itself, and that just one layer of a compound film can react in a cycle, and mixes freely. It also assumes that H and a co-reactant's own species don't crowd the precursor's, though in DFT's layers they do. Many windows rest on that, so a note gives rev-vdW-DF2's value with shared crowding where it differs. Each cycle has its own list of steps, whose choice can change a carbon-bearing precursor's growth hundreds of times, and decide whether there is any. A full layer can jam, since a step's products need their whole size in it, which can give a false lack of growth. Growth counts as the film's where it's near its composition, the precursor doesn't go on depositing with its residues, and no one foreign solid stays favoured, with over one atom a nm² of its foreign elements on the face, through all the doses (in unlimited growth, the precursor's) of the last cycle, or of most of the last ones where they swing. One usually is after some dose, so a real film may be impure. Growth doesn't count as self-limited where a longer dose of the precursor, or of a co-reactant with Al or Zn, was found to raise the deposit steeply, to several layers. All four functionals put every checked deposition from a halide, a carbonyl or RuO4 too far uphill, by about half of its enthalpy's mean size, so a lack of growth, or etching, may be false even where they agree. This model missed our pass mark against published processes (70% of each outcome right, and temperatures within 50 K, better than guessing their median and 75% in order). So did an earlier version, whose cases guided its changes. It ran at its own doses, on flat faces, and is fitted to no case, but wasn't built blind to any. Growth counted, self-limited or not, at any temperature that the paper tried, unless one foreign solid stayed favoured. The figures are rev-vdW-DF2's. Its new cases are too few for a pass. Of 6 processes that grew the metal, it grew it in 3, but all of those are just old cases with one more dose. In 6 that grew an oxide or a nitride, it grew no metal, but nothing else either. For 7 precursors, its temperatures of decomposition were a mean 219 K from the published ones (42% of the absolute temperature; +162 K with its sign), or 120 K (23%; +40 K) if their carbon can become graphite, against 85 K for guessing their median. Many of the published ones are only upper bounds, and one is disputed. On the old cases, which are no test of the changes, it grew the metal in 19 of the 24 that did (RPBE in 4, and rev-vdW-DF2 in 2 if every adsorbate crowds every other), and wrongly in 3 of the 11 that didn't. It was off by 78 K (16%; +58 K) in 18 lowest reported temperatures of growth, against 47 K for guessing, and by 267 K (50%; +255 K) in 8 of decomposition, or 126 K (24%; +37 K) with graphite, against 86 K. Temperatures outside 50 to 650 °C count as those ends, and without graphite 9 of the 15 precursors didn't decompose below 650 °C. Most of the processes that grew the metal burn the ligands of Ru, Rh or Ir, and none confirms the model's growth from a chloride, or of a silicide or an aluminide. The model also missed our pass mark on published processes for Co, Cu, Ni, Pt, W and four nitrides, with no silicide or aluminide among them. They were listed beforehand, but the model was then changed after runs on closely related cycles, and a few weren't calculated. In rev-vdW-DF2 it grew the metal in 13 of 15 that did (7 if every adsorbate crowds every other, and 4 in RPBE), though two of those were only a Cu precursor's own decomposition. The count stayed at 13 until more of nitrogen's steps were added, which made it 14, but that came after these results had been seen, so the gain is no test. It grew the metal in just 2 of 12 more that had been set aside as poorer tests. It grew a conducting nitride in 2 of 10 that did, and only from 450 °C. Of 28 that gave an oxide, another nitride or nothing, it wrongly grew the conductor in 11 (4 with that crowding), and nothing in 14. With O₂ or O₃ as the only co-reactant, all 12 processes of Co, Cu, Ni and W really gave oxides, but it gave the metal in 7. It was off by a mean 122 K (23% of the absolute temperature; +89 K with its sign) in 11 lowest reported temperatures of growth, most of all on the nitrides, against 79 K for guessing their median. In 11 temperatures of decomposition, many only bounds and none on Cu or Ni, it was off by 264 K (51%; +264 K), or 135 K (26%; +84 K) with graphite, against 66 K. Those figures count as 650 °C the 2 that didn't grow below that, and the 7 that didn't decompose (1 with graphite)."], "members": [{"member": "Mo((CH3)3CN)2(N(CH3)2)2", "note": "None up to 923 K in RPBE. Perhaps lower in rev-vdW-DF2, r²SCAN+rVV10 and optB88-vdW. Any metal from the precursor by itself grows at this compound face's rates, though it would soon cover the face, so such growth may be false. The precursor's carbon has no sink in the model's main runs, so any that stays shuts the face, and limits the growth by assumption. A lack of deposition by the precursor alone, or a window's upper end, is therefore no sign that it's stable. In the other limit, if its carbon can also become graphite with no barrier, which may be too easy, the precursor alone first goes on depositing at 400 °C in rev-vdW-DF2. Only bare C atoms and chains become graphite, so any other fragments can jam the face, and delay that by over 100 K. Near or below the simulated amounts of N*, DFT's layers rebuild the face or react, so their saturation is unsure, and a real face may go on reacting.", "rev-vdW-DF2": 323.0, "r²SCAN+rVV10": 323.0, "optB88-vdW": 323.0}, {"member": "Mo(C6H6)2", "note": "None up to 923 K in RPBE. Perhaps lower in rev-vdW-DF2, r²SCAN+rVV10 and optB88-vdW. The precursor's carbon has no sink in the model's main runs, so any that stays shuts the face, and limits the growth by assumption. A lack of deposition by the precursor alone, or a window's upper end, is therefore no sign that it's stable. In the other limit, if its carbon can also become graphite with no barrier, which may be too easy, the precursor alone first goes on depositing at 475 °C in rev-vdW-DF2. Only bare C atoms and chains become graphite, so any other fragments can jam the face, and delay that by over 100 K.", "rev-vdW-DF2": 323.0, "r²SCAN+rVV10": 323.0, "optB88-vdW": 323.0}, {"member": "Mo(CO)6", "note": "None up to 923 K in RPBE. Any metal from the precursor by itself grows at this compound face's rates, though it would soon cover the face, so such growth may be false. The precursor's carbon has no sink in the model's main runs, so any that stays shuts the face, and limits the growth by assumption. A lack of deposition by the precursor alone, or a window's upper end, is therefore no sign that it's stable. In the other limit, if its carbon can also become graphite with no barrier, which may be too easy, the precursor alone first goes on depositing at 225 °C in rev-vdW-DF2. Only bare C atoms and chains become graphite, so any other fragments can jam the face, and delay that by over 100 K.", "rev-vdW-DF2": 748.0, "r²SCAN+rVV10": 748.0, "optB88-vdW": 748.0}, {"member": "Mo(N(CH3)2)4", "note": "None up to 923 K in RPBE. Perhaps lower in rev-vdW-DF2, r²SCAN+rVV10 and optB88-vdW. Any metal from the precursor by itself grows at this compound face's rates, though it would soon cover the face, so such growth may be false. The precursor's carbon has no sink in the model's main runs, so any that stays shuts the face, and limits the growth by assumption. A lack of deposition by the precursor alone, or a window's upper end, is therefore no sign that it's stable. In the other limit, if its carbon can also become graphite with no barrier, which may be too easy, the precursor alone first goes on depositing at 225 °C in rev-vdW-DF2. Only bare C atoms and chains become graphite, so any other fragments can jam the face, and delay that by over 100 K.", "rev-vdW-DF2": 323.0, "r²SCAN+rVV10": 323.0, "optB88-vdW": 323.0}, {"member": "MoH2Cp2", "note": "Perhaps lower in rev-vdW-DF2, r²SCAN+rVV10, optB88-vdW and RPBE. As the precursor lands, a ligand already lets go of much of its hold on the metal, so its binding includes that, and its first barriers aren't those of the whole molecule. Whether a search finds such a form is partly chance, and can make similar precursors' binding differ by over 2 eV. The precursor's carbon has no sink in the model's main runs, so any that stays shuts the face, and limits the growth by assumption. A lack of deposition by the precursor alone, or a window's upper end, is therefore no sign that it's stable. In the other limit, if its carbon can also become graphite with no barrier, which may be too easy, the precursor alone first goes on depositing at 575 °C in rev-vdW-DF2. Only bare C atoms and chains become graphite, so any other fragments can jam the face, and delay that by over 100 K.", "rev-vdW-DF2": 323.0, "r²SCAN+rVV10": 323.0, "optB88-vdW": 323.0, "RPBE": 323.0}], "agreement": {"margin": 25.0, "all methods but RPBE": {"on_each_member's_sign": {"agree": 5, "disagree": 0}, "on_each_pair's_order": {"agree": 4, "disagree": 0, "too_close_to_tell": 6}}, "all methods": {"on_each_member's_sign": {"agree": 5, "disagree": 0}, "on_each_pair's_order": {"agree": 4, "disagree": 0, "too_close_to_tell": 6}}, "r²SCAN+rVV10 against rev-vdW-DF2": {"on_each_member's_sign": {"agree": 5, "disagree": 0}, "on_each_pair's_order": {"agree": 4, "disagree": 0, "too_close_to_tell": 6}, "mean_difference": 0.0, "mean_absolute_difference_as_percent_of_the_mean_size": 0.0, "mean_absolute_difference_in_changes_between_members_as_percent_of_their_mean_size": 0.0}, "optB88-vdW against rev-vdW-DF2": {"on_each_member's_sign": {"agree": 5, "disagree": 0}, "on_each_pair's_order": {"agree": 4, "disagree": 0, "too_close_to_tell": 6}, "mean_difference": 0.0, "mean_absolute_difference_as_percent_of_the_mean_size": 0.0, "mean_absolute_difference_in_changes_between_members_as_percent_of_their_mean_size": 0.0}}}, {"quantity": "the lowest temperature at which the precursor by itself goes on depositing if its carbon can also become graphite with no barrier, in K", "methods_and_checks": ["Our own mean-field simulations of thermal ALD on one face of the film, every 25 °C from 50 to 650 °C, with rate constants from plane-wave DFT: rev-vdW-DF2's structures and vibrations, and each functional's single points. Doses are 10 Pa of the precursor for 2 s and 100 Pa of each co-reactant for 10 s. optB88-vdW is close kin to rev-vdW-DF2, and RPBE has no dispersion, which can give a molecule a false barrier to landing. The model has only the film's own surface and buries free carbon only where a quantity says so, so it can miss the decomposition that ends a real window. It assumes that by-products never return, so that an uphill cycle can run, that a dose of Si or B limits itself, and that just one layer of a compound film can react in a cycle, and mixes freely. It also assumes that H and a co-reactant's own species don't crowd the precursor's, though in DFT's layers they do. Many windows rest on that, so a note gives rev-vdW-DF2's value with shared crowding where it differs. Each cycle has its own list of steps, whose choice can change a carbon-bearing precursor's growth hundreds of times, and decide whether there is any. A full layer can jam, since a step's products need their whole size in it, which can give a false lack of growth. Growth counts as the film's where it's near its composition, the precursor doesn't go on depositing with its residues, and no one foreign solid stays favoured, with over one atom a nm² of its foreign elements on the face, through all the doses (in unlimited growth, the precursor's) of the last cycle, or of most of the last ones where they swing. One usually is after some dose, so a real film may be impure. Growth doesn't count as self-limited where a longer dose of the precursor, or of a co-reactant with Al or Zn, was found to raise the deposit steeply, to several layers. All four functionals put every checked deposition from a halide, a carbonyl or RuO4 too far uphill, by about half of its enthalpy's mean size, so a lack of growth, or etching, may be false even where they agree. This model missed our pass mark against published processes (70% of each outcome right, and temperatures within 50 K, better than guessing their median and 75% in order). So did an earlier version, whose cases guided its changes. It ran at its own doses, on flat faces, and is fitted to no case, but wasn't built blind to any. Growth counted, self-limited or not, at any temperature that the paper tried, unless one foreign solid stayed favoured. The figures are rev-vdW-DF2's. Its new cases are too few for a pass. Of 6 processes that grew the metal, it grew it in 3, but all of those are just old cases with one more dose. In 6 that grew an oxide or a nitride, it grew no metal, but nothing else either. For 7 precursors, its temperatures of decomposition were a mean 219 K from the published ones (42% of the absolute temperature; +162 K with its sign), or 120 K (23%; +40 K) if their carbon can become graphite, against 85 K for guessing their median. Many of the published ones are only upper bounds, and one is disputed. On the old cases, which are no test of the changes, it grew the metal in 19 of the 24 that did (RPBE in 4, and rev-vdW-DF2 in 2 if every adsorbate crowds every other), and wrongly in 3 of the 11 that didn't. It was off by 78 K (16%; +58 K) in 18 lowest reported temperatures of growth, against 47 K for guessing, and by 267 K (50%; +255 K) in 8 of decomposition, or 126 K (24%; +37 K) with graphite, against 86 K. Temperatures outside 50 to 650 °C count as those ends, and without graphite 9 of the 15 precursors didn't decompose below 650 °C. Most of the processes that grew the metal burn the ligands of Ru, Rh or Ir, and none confirms the model's growth from a chloride, or of a silicide or an aluminide. The model also missed our pass mark on published processes for Co, Cu, Ni, Pt, W and four nitrides, with no silicide or aluminide among them. They were listed beforehand, but the model was then changed after runs on closely related cycles, and a few weren't calculated. In rev-vdW-DF2 it grew the metal in 13 of 15 that did (7 if every adsorbate crowds every other, and 4 in RPBE), though two of those were only a Cu precursor's own decomposition. The count stayed at 13 until more of nitrogen's steps were added, which made it 14, but that came after these results had been seen, so the gain is no test. It grew the metal in just 2 of 12 more that had been set aside as poorer tests. It grew a conducting nitride in 2 of 10 that did, and only from 450 °C. Of 28 that gave an oxide, another nitride or nothing, it wrongly grew the conductor in 11 (4 with that crowding), and nothing in 14. With O₂ or O₃ as the only co-reactant, all 12 processes of Co, Cu, Ni and W really gave oxides, but it gave the metal in 7. It was off by a mean 122 K (23% of the absolute temperature; +89 K with its sign) in 11 lowest reported temperatures of growth, most of all on the nitrides, against 79 K for guessing their median. In 11 temperatures of decomposition, many only bounds and none on Cu or Ni, it was off by 264 K (51%; +264 K), or 135 K (26%; +84 K) with graphite, against 66 K. Those figures count as 650 °C the 2 that didn't grow below that, and the 7 that didn't decompose (1 with graphite)."], "members": [{"member": "Mo((CH3)3CN)2(N(CH3)2)2", "note": "No temperature can be given in RPBE. Any metal from the precursor by itself grows at this compound face's rates, though it would soon cover the face, so such growth may be false. The precursor's carbon has no sink in the model's main runs, so any that stays shuts the face, and limits the growth by assumption. A lack of deposition by the precursor alone, or a window's upper end, is therefore no sign that it's stable. In the other limit, if its carbon can also become graphite with no barrier, which may be too easy, the precursor alone first goes on depositing at 400 °C in rev-vdW-DF2. Only bare C atoms and chains become graphite, so any other fragments can jam the face, and delay that by over 100 K. Near or below the simulated amounts of N*, DFT's layers rebuild the face or react, so their saturation is unsure, and a real face may go on reacting.", "rev-vdW-DF2": 673.0, "r²SCAN+rVV10": 873.0, "optB88-vdW": 673.0}, {"member": "Mo(C6H6)2", "note": "No temperature can be given in RPBE. With shared crowding, 723 K. The precursor's carbon has no sink in the model's main runs, so any that stays shuts the face, and limits the growth by assumption. A lack of deposition by the precursor alone, or a window's upper end, is therefore no sign that it's stable. In the other limit, if its carbon can also become graphite with no barrier, which may be too easy, the precursor alone first goes on depositing at 475 °C in rev-vdW-DF2. Only bare C atoms and chains become graphite, so any other fragments can jam the face, and delay that by over 100 K.", "rev-vdW-DF2": 748.0, "r²SCAN+rVV10": 823.0, "optB88-vdW": 748.0}, {"member": "Mo(CO)6", "note": "No temperature can be given in RPBE. Any metal from the precursor by itself grows at this compound face's rates, though it would soon cover the face, so such growth may be false. The precursor's carbon has no sink in the model's main runs, so any that stays shuts the face, and limits the growth by assumption. A lack of deposition by the precursor alone, or a window's upper end, is therefore no sign that it's stable. In the other limit, if its carbon can also become graphite with no barrier, which may be too easy, the precursor alone first goes on depositing at 225 °C in rev-vdW-DF2. Only bare C atoms and chains become graphite, so any other fragments can jam the face, and delay that by over 100 K.", "rev-vdW-DF2": 498.0, "r²SCAN+rVV10": 523.0, "optB88-vdW": 498.0}, {"member": "Mo(N(CH3)2)4", "note": "No temperature can be given in RPBE. Any metal from the precursor by itself grows at this compound face's rates, though it would soon cover the face, so such growth may be false. The precursor's carbon has no sink in the model's main runs, so any that stays shuts the face, and limits the growth by assumption. A lack of deposition by the precursor alone, or a window's upper end, is therefore no sign that it's stable. In the other limit, if its carbon can also become graphite with no barrier, which may be too easy, the precursor alone first goes on depositing at 225 °C in rev-vdW-DF2. Only bare C atoms and chains become graphite, so any other fragments can jam the face, and delay that by over 100 K.", "rev-vdW-DF2": 498.0, "r²SCAN+rVV10": 523.0, "optB88-vdW": 473.0}, {"member": "MoH2Cp2", "note": "No temperature can be given in r²SCAN+rVV10. As the precursor lands, a ligand already lets go of much of its hold on the metal, so its binding includes that, and its first barriers aren't those of the whole molecule. Whether a search finds such a form is partly chance, and can make similar precursors' binding differ by over 2 eV. The precursor's carbon has no sink in the model's main runs, so any that stays shuts the face, and limits the growth by assumption. A lack of deposition by the precursor alone, or a window's upper end, is therefore no sign that it's stable. In the other limit, if its carbon can also become graphite with no barrier, which may be too easy, the precursor alone first goes on depositing at 575 °C in rev-vdW-DF2. Only bare C atoms and chains become graphite, so any other fragments can jam the face, and delay that by over 100 K.", "rev-vdW-DF2": 848.0, "optB88-vdW": 873.0, "RPBE": 823.0}], "agreement": {"margin": 25.0, "all methods but RPBE": {"on_each_member's_sign": {"agree": 5, "disagree": 0}, "on_each_pair's_order": {"agree": 8, "disagree": 1, "too_close_to_tell": 1}}, "all methods": {"on_each_member's_sign": {"agree": 5, "disagree": 0}, "on_each_pair's_order": {"agree": 8, "disagree": 1, "too_close_to_tell": 1}}, "optB88-vdW against rev-vdW-DF2": {"on_each_member's_sign": {"agree": 5, "disagree": 0}, "on_each_pair's_order": {"agree": 9, "disagree": 0, "too_close_to_tell": 1}, "mean_difference": 0.0, "mean_absolute_difference_as_percent_of_the_mean_size": 1.5, "mean_absolute_difference_in_changes_between_members_as_percent_of_their_mean_size": 10.5}, "r²SCAN+rVV10 against rev-vdW-DF2": {"on_each_member's_sign": {"agree": 4, "disagree": 0}, "on_each_pair's_order": {"agree": 4, "disagree": 1, "too_close_to_tell": 1}, "mean_difference": 81.2, "mean_absolute_difference_as_percent_of_the_mean_size": 13.4, "mean_absolute_difference_in_changes_between_members_as_percent_of_their_mean_size": 62.2}}}, {"quantity": "the width of the film's window of self-limited growth up to 400 °C, in K (25 for each temperature in it)", "methods_and_checks": ["Our own mean-field simulations of thermal ALD on one face of the film, every 25 °C from 50 to 650 °C, with rate constants from plane-wave DFT: rev-vdW-DF2's structures and vibrations, and each functional's single points. Doses are 10 Pa of the precursor for 2 s and 100 Pa of each co-reactant for 10 s. optB88-vdW is close kin to rev-vdW-DF2, and RPBE has no dispersion, which can give a molecule a false barrier to landing. The model has only the film's own surface and buries free carbon only where a quantity says so, so it can miss the decomposition that ends a real window. It assumes that by-products never return, so that an uphill cycle can run, that a dose of Si or B limits itself, and that just one layer of a compound film can react in a cycle, and mixes freely. It also assumes that H and a co-reactant's own species don't crowd the precursor's, though in DFT's layers they do. Many windows rest on that, so a note gives rev-vdW-DF2's value with shared crowding where it differs. Each cycle has its own list of steps, whose choice can change a carbon-bearing precursor's growth hundreds of times, and decide whether there is any. A full layer can jam, since a step's products need their whole size in it, which can give a false lack of growth. Growth counts as the film's where it's near its composition, the precursor doesn't go on depositing with its residues, and no one foreign solid stays favoured, with over one atom a nm² of its foreign elements on the face, through all the doses (in unlimited growth, the precursor's) of the last cycle, or of most of the last ones where they swing. One usually is after some dose, so a real film may be impure. Growth doesn't count as self-limited where a longer dose of the precursor, or of a co-reactant with Al or Zn, was found to raise the deposit steeply, to several layers. All four functionals put every checked deposition from a halide, a carbonyl or RuO4 too far uphill, by about half of its enthalpy's mean size, so a lack of growth, or etching, may be false even where they agree. This model missed our pass mark against published processes (70% of each outcome right, and temperatures within 50 K, better than guessing their median and 75% in order). So did an earlier version, whose cases guided its changes. It ran at its own doses, on flat faces, and is fitted to no case, but wasn't built blind to any. Growth counted, self-limited or not, at any temperature that the paper tried, unless one foreign solid stayed favoured. The figures are rev-vdW-DF2's. Its new cases are too few for a pass. Of 6 processes that grew the metal, it grew it in 3, but all of those are just old cases with one more dose. In 6 that grew an oxide or a nitride, it grew no metal, but nothing else either. For 7 precursors, its temperatures of decomposition were a mean 219 K from the published ones (42% of the absolute temperature; +162 K with its sign), or 120 K (23%; +40 K) if their carbon can become graphite, against 85 K for guessing their median. Many of the published ones are only upper bounds, and one is disputed. On the old cases, which are no test of the changes, it grew the metal in 19 of the 24 that did (RPBE in 4, and rev-vdW-DF2 in 2 if every adsorbate crowds every other), and wrongly in 3 of the 11 that didn't. It was off by 78 K (16%; +58 K) in 18 lowest reported temperatures of growth, against 47 K for guessing, and by 267 K (50%; +255 K) in 8 of decomposition, or 126 K (24%; +37 K) with graphite, against 86 K. Temperatures outside 50 to 650 °C count as those ends, and without graphite 9 of the 15 precursors didn't decompose below 650 °C. Most of the processes that grew the metal burn the ligands of Ru, Rh or Ir, and none confirms the model's growth from a chloride, or of a silicide or an aluminide. The model also missed our pass mark on published processes for Co, Cu, Ni, Pt, W and four nitrides, with no silicide or aluminide among them. They were listed beforehand, but the model was then changed after runs on closely related cycles, and a few weren't calculated. In rev-vdW-DF2 it grew the metal in 13 of 15 that did (7 if every adsorbate crowds every other, and 4 in RPBE), though two of those were only a Cu precursor's own decomposition. The count stayed at 13 until more of nitrogen's steps were added, which made it 14, but that came after these results had been seen, so the gain is no test. It grew the metal in just 2 of 12 more that had been set aside as poorer tests. It grew a conducting nitride in 2 of 10 that did, and only from 450 °C. Of 28 that gave an oxide, another nitride or nothing, it wrongly grew the conductor in 11 (4 with that crowding), and nothing in 14. With O₂ or O₃ as the only co-reactant, all 12 processes of Co, Cu, Ni and W really gave oxides, but it gave the metal in 7. It was off by a mean 122 K (23% of the absolute temperature; +89 K with its sign) in 11 lowest reported temperatures of growth, most of all on the nitrides, against 79 K for guessing their median. In 11 temperatures of decomposition, many only bounds and none on Cu or Ni, it was off by 264 K (51%; +264 K), or 135 K (26%; +84 K) with graphite, against 66 K. Those figures count as 650 °C the 2 that didn't grow below that, and the 7 that didn't decompose (1 with graphite)."], "members": [{"member": "Mo((CH3)3CN)2(N(CH3)2)2", "note": "Any metal from the precursor by itself grows at this compound face's rates, though it would soon cover the face, so such growth may be false. The precursor's carbon has no sink in the model's main runs, so any that stays shuts the face, and limits the growth by assumption. A lack of deposition by the precursor alone, or a window's upper end, is therefore no sign that it's stable. In the other limit, if its carbon can also become graphite with no barrier, which may be too easy, the precursor alone first goes on depositing at 400 °C in rev-vdW-DF2. Only bare C atoms and chains become graphite, so any other fragments can jam the face, and delay that by over 100 K. Up to 400 °C the film is etched as MoCl4 in only some functionals (400 °C in RPBE), so that may be their error. Near or below the simulated amounts of N*, DFT's layers rebuild the face or react, so their saturation is unsure, and a real face may go on reacting.", "rev-vdW-DF2": 0.0, "r²SCAN+rVV10": 0.0, "optB88-vdW": 0.0, "RPBE": 0.0}, {"member": "Mo(C6H6)2", "note": "The model keeps such atoms on top, for another dose to remove, so a real film may be less pure, or that solid. The precursor's carbon has no sink in the model's main runs, so any that stays shuts the face, and limits the growth by assumption. A lack of deposition by the precursor alone, or a window's upper end, is therefore no sign that it's stable. In the other limit, if its carbon can also become graphite with no barrier, which may be too easy, the precursor alone first goes on depositing at 475 °C in rev-vdW-DF2. Only bare C atoms and chains become graphite, so any other fragments can jam the face, and delay that by over 100 K. Up to 400 °C the film is etched as MoCl4 in only some functionals (400 °C in RPBE), so that may be their error.", "optB88-vdW": 0.0, "RPBE": 0.0}, {"member": "Mo(CO)6", "note": "Any metal from the precursor by itself grows at this compound face's rates, though it would soon cover the face, so such growth may be false. The precursor's carbon has no sink in the model's main runs, so any that stays shuts the face, and limits the growth by assumption. A lack of deposition by the precursor alone, or a window's upper end, is therefore no sign that it's stable. In the other limit, if its carbon can also become graphite with no barrier, which may be too easy, the precursor alone first goes on depositing at 225 °C in rev-vdW-DF2. Only bare C atoms and chains become graphite, so any other fragments can jam the face, and delay that by over 100 K. Up to 400 °C the film is etched as MoCl4 in only some functionals (400 °C in RPBE), so that may be their error.", "rev-vdW-DF2": 0.0, "r²SCAN+rVV10": 0.0, "optB88-vdW": 0.0, "RPBE": 0.0}, {"member": "Mo(N(CH3)2)4", "note": "Any metal from the precursor by itself grows at this compound face's rates, though it would soon cover the face, so such growth may be false. The precursor's carbon has no sink in the model's main runs, so any that stays shuts the face, and limits the growth by assumption. A lack of deposition by the precursor alone, or a window's upper end, is therefore no sign that it's stable. In the other limit, if its carbon can also become graphite with no barrier, which may be too easy, the precursor alone first goes on depositing at 225 °C in rev-vdW-DF2. Only bare C atoms and chains become graphite, so any other fragments can jam the face, and delay that by over 100 K. Growth counts as self-limited at 525 to 650 °C in rev-vdW-DF2; 525 to 650 °C in r²SCAN+rVV10; 475 to 650 °C in optB88-vdW, though it's unlimited at a lower temperature. Only thresholds tell the two apart, so it may still rise in step with the dose. Up to 400 °C the film is etched as MoCl4 in only some functionals (400 °C in RPBE), so that may be their error.", "rev-vdW-DF2": 0.0, "r²SCAN+rVV10": 0.0, "optB88-vdW": 0.0, "RPBE": 0.0}, {"member": "Mo(PF3)6", "note": "Up to 400 °C the film is etched as MoCl4 in only some functionals (400 °C in RPBE), so that may be their error.", "rev-vdW-DF2": 0.0, "r²SCAN+rVV10": 0.0, "optB88-vdW": 0.0, "RPBE": 0.0}, {"member": "MoBr4", "note": "With shared crowding, 50 K. Any metal from the precursor by itself grows at this compound face's rates, though it would soon cover the face, so such growth may be false. That rate is an upper bound, and the pressure can be several powers of ten off, so any etching, onset or end of growth there is unsure."}, {"member": "MoCl4", "note": "With shared crowding, 50 K. That rate is an upper bound, and the pressure can be several powers of ten off, so any etching, onset or end of growth there is unsure."}, {"member": "MoCl5", "note": "With shared crowding, 100 K. The model keeps such atoms on top, for another dose to remove, so a real film may be less pure, or that solid. MoCl4 leaves as fast as its vapour pressure in the model allows at 50 to 75 °C in optB88-vdW. That rate is an upper bound, and the pressure can be several powers of ten off, so any etching, onset or end of growth there is unsure. In rev-vdW-DF2 at 100 to 400 °C a dose converts or removes nearly all of the main solid in the one layer within reach, so with a deeper reach it might go on.", "r²SCAN+rVV10": 0.0, "RPBE": 0.0}, {"member": "MoF5", "note": "Any metal from the precursor by itself grows at this compound face's rates, though it would soon cover the face, so such growth may be false. That rate is an upper bound, and the pressure can be several powers of ten off, so any etching, onset or end of growth there is unsure. In rev-vdW-DF2 at 175 to 400 °C a dose converts or removes nearly all of the main solid in the one layer within reach, so with a deeper reach it might go on.", "RPBE": 0.0}, {"member": "MoF6", "note": "With shared crowding, 175 K. The model keeps such atoms on top, for another dose to remove, so a real film may be less pure, or that solid. That rate is an upper bound, and the pressure can be several powers of ten off, so any etching, onset or end of growth there is unsure. In rev-vdW-DF2 at 50 to 400 °C a dose converts or removes nearly all of the main solid in the one layer within reach, so with a deeper reach it might go on. Near or below the simulated amounts of F*, DFT's layers rebuild the face or react, so their saturation is unsure, and a real face may go on reacting.", "r²SCAN+rVV10": 175.0}, {"member": "MoH2Cp2", "note": "As the precursor lands, a ligand already lets go of much of its hold on the metal, so its binding includes that, and its first barriers aren't those of the whole molecule. Whether a search finds such a form is partly chance, and can make similar precursors' binding differ by over 2 eV. The precursor's carbon has no sink in the model's main runs, so any that stays shuts the face, and limits the growth by assumption. A lack of deposition by the precursor alone, or a window's upper end, is therefore no sign that it's stable. In the other limit, if its carbon can also become graphite with no barrier, which may be too easy, the precursor alone first goes on depositing at 575 °C in rev-vdW-DF2. Only bare C atoms and chains become graphite, so any other fragments can jam the face, and delay that by over 100 K. Up to 400 °C the film is etched as MoCl4 in only some functionals (400 °C in RPBE), so that may be their error.", "rev-vdW-DF2": 0.0, "r²SCAN+rVV10": 0.0, "optB88-vdW": 0.0, "RPBE": 0.0}, {"member": "MoI4", "note": "With shared crowding, 0 K. Any metal from the precursor by itself grows at this compound face's rates, though it would soon cover the face, so such growth may be false. MoI3 leaves as fast as its vapour pressure in the model allows at 400 to 475 °C in rev-vdW-DF2; 425 to 575 °C in r²SCAN+rVV10; 425 to 500 °C in optB88-vdW. That rate is an upper bound, and the pressure can be several powers of ten off, so any etching, onset or end of growth there is unsure. In rev-vdW-DF2 MoI4's dose is over 10,000 times its vapour pressure at 50 to 75 °C, so it would probably just condense there. The model doesn't let it, so any growth there may be false. Such swings need the model's uniform layer, and may not be real."}, {"member": "MoO2Br2", "note": "That rate is an upper bound, and the pressure can be several powers of ten off, so any etching, onset or end of growth there is unsure.", "rev-vdW-DF2": 0.0, "r²SCAN+rVV10": 0.0, "optB88-vdW": 0.0, "RPBE": 0.0}, {"member": "MoO2Cl2", "note": "MoO2Cl or SiO leaves as fast as its vapour pressure in the model allows at 450 and 550 to 650 °C in rev-vdW-DF2; 500 to 525 °C in r²SCAN+rVV10; 475 to 500 and 550 to 650 °C in optB88-vdW; 425 to 525 °C in RPBE. That rate is an upper bound, and the pressure can be several powers of ten off, so any etching, onset or end of growth there is unsure. Such swings need the model's uniform layer, and may not be real.", "rev-vdW-DF2": 0.0, "r²SCAN+rVV10": 0.0, "optB88-vdW": 0.0, "RPBE": 0.0}, {"member": "MoOCl4", "note": "With shared crowding, 0 K. At 400 °C rev-vdW-DF2 favours solid MoO2 after MoOCl4, by 0.55 eV an atom; and SiO2 after Si2Cl6, by 0.96 eV an atom; and SiO2 after H2, by 0.55 eV an atom. The model keeps such atoms on top, for another dose to remove, so a real film may be less pure, or that solid. SiO leaves as fast as its vapour pressure in the model allows at 550 to 650 °C in rev-vdW-DF2; 550 to 650 °C in optB88-vdW; 425 to 525 °C in RPBE. That rate is an upper bound, and the pressure can be several powers of ten off, so any etching, onset or end of growth there is unsure.", "r²SCAN+rVV10": 0.0, "RPBE": 0.0}]}]}